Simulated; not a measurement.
{"subject": "The ideal tensile strength of the Σ7 (321)[-111] symmetric tilt boundary of W (bcc), with Ni in place of W", "series": ["Tensile strength of the Σ7 (321)[-111] symmetric tilt boundary of W (bcc) with guests, at 2.7 atoms per nm²", "Tensile strength of grain boundaries of W (bcc) with Ni"], "method": "Plane-wave PAW DFT in VASP 6.6.1 (our patched build, which its runs name), at 0 K, without vibrations or spin–orbit coupling. A periodic bicrystal is stretched along its boundaries' normal, with its width held at the bulk's and no shear strain, and its atoms are relaxed at each step. The strength is the highest normal stress on that path. r²SCAN, PBEsol and RPBE each have a path of their own, on their own lattice and with their own random shaking. The cell is too small for a crack or a dislocation to start locally, so this is an ideal strength, far above a real one. The cell has 60 sites, is 5.5 Å across at its narrowest, and has two equivalent boundaries about 13 Å apart. Their starting form was proposed by a search on potentials, relaxed by DFT in our DFT code, and scaled to VASP's lattice. Strains count from that clean cell's height. Each boundary has one Ni atom for every 0.38 nm², started at the site that was lowest for it in a wider cell, though another may be lower at this coverage. Whether so much would gather there isn't tested. A large guest's path starts compressed, and that of a small one on a site may start stretched. The clean boundary is pulled in the same cell, which may be wider than its smallest repeat, and so weaker. The steps are of 3% strain, until the stress has fallen by a fifth, or for three steps after its highest. A bicrystal goes on past such a fall while it has slid more than it has opened, and for up to six steps after its highest while its stress is rising again. Two more, of 1.5% and 0.75%, then start from the highest point so far, and from any earlier peak that it fell a fifth from. Each step's start is shaken by 0.02 Å, and relaxed without symmetry, by an optimiser of ours, to 0.008 eV/Å, or until its stress is 30% under the highest. So a stress that is marked as not fully relaxed shows only where we stopped, and might have fallen to nothing. No test for saddles follows, and the highest point usually lies slightly past an instability. The datasets are Ni and W_sv, the cutoff is 450 eV, and the Gaussian smearing is 0.15 eV. The bicrystal's mesh is 5×4×1. Stresses are corrected for the basis's own (Pulay) stress, which was found from the bulk's energies, and is +0.1 GPa in r²SCAN. The k-points that are listed for the lattice's runs are counted before the crystal's symmetry reduced them. The paths have no spin. r²SCAN's highest point is also solved from a start with parallel moments on its transition metals, though a rough first run in PBEsol can remove weak ones.", "known_errors": "In our tests, other shaking and a finer k-mesh changed 15 strengths of six boundaries by a median 2%, but one by over 10% (Cu with Bi), and moved Cu's stresses before the peak by up to 9% of its strength, and Al's by about 5%. Merely rerunning an Ir boundary that rearranges changed its strength by up to 12%. Doubling the cell's narrow side lowered the strength of Mo's Σ5 (310) by 11%, and made the Σ3 (111) of Mo and W give way sooner too, but didn't change that of NiAl's Σ5 (310). A second code, our DFT code, with the unstretched cell's height and shear relaxed, gave seven r²SCAN strengths from 5% lower to 0.5% higher. ", "lab_check": "This sort passed its lab check, of the sign of a guest's effect in metals, but with no margin. By the median of two or three boundaries, r²SCAN had the right sign for 36 of 37 pairs of guest and metal that mechanical tests find embrittled, and for 4 of 6 that they find strengthened. Three of those six changes are within 2% of zero, and it wrongly has Th weaken Ir by about 30%. Two more pairs had too few values. Most of the measurements are loose, and the strengths' sizes are unchecked.", "the_clean_boundary": {"strain_percent_and_stress_GPa": {"r²SCAN": [[0.0, -0.2], [3.0, 11.9], [6.0, 21.7], [9.0, 29.0], [10.5, 31.8], [11.25, 33.0], [12.0, 18.4, "not fully relaxed"], [15.0, 18.1, "not fully relaxed"], [18.0, 19.0, "not fully relaxed"]], "PBEsol": [[0.0, -0.1], [3.0, 12.0], [6.0, 21.9], [9.0, 29.3], [10.5, 32.1], [11.25, 33.1], [12.0, 16.7, "not fully relaxed"], [15.0, 16.5, "not fully relaxed"], [18.0, 18.3, "not fully relaxed"]], "RPBE": [[0.0, -0.4], [3.0, 10.8], [6.0, 19.8], [9.0, 26.5], [10.5, 28.9], [11.25, 20.1, "not fully relaxed"], [12.0, 14.9, "not fully relaxed"], [15.0, 14.7, "not fully relaxed"], [18.0, 16.2, "not fully relaxed"]]}, "strength_GPa": {"r²SCAN": 33.0, "PBEsol": 33.1, "RPBE": 28.9}, "r²SCAN_at_the_highest_stress": {"mean_sideways_stress_GPa": 18.9, "shear_stress_on_the_plane_GPa": 0.0}, "r²SCAN_structures": {"most_stretched_bond": {"atoms": "W–W", "length_A": {"at_0_percent": 2.84, "at_the_highest_stress": 3.27}, "its_nearer_atom_from_a_boundary_A": 0.7}, "roomiest_hole": {"at_0_percent": {"radius_to_the_nearest_nucleus_A": 2.1, "that_atom's_first_distance_from_a_boundary_A": 1}, "at_the_highest_stress": {"radius_to_the_nearest_nucleus_A": 2.4, "that_atom's_first_distance_from_a_boundary_A": 1}, "at_18_percent_not_fully_relaxed": {"radius_to_the_nearest_nucleus_A": 3.2, "that_atom's_first_distance_from_a_boundary_A": 2}}, "largest_sideways_slip_between_neighbours_A": {"at_the_highest_stress": 0.2, "at_18_percent_not_fully_relaxed": 2.3}}}, "the_boundary_with_Ni": {"strain_percent_and_stress_GPa": {"r²SCAN": [[0.0, 7.0], [3.0, 17.4], [6.0, 25.5], [9.0, 31.5], [9.75, 32.6], [10.5, 21.9, "not fully relaxed"], [12.0, 21.6, "not fully relaxed"]], "PBEsol": [[0.0, 7.0], [3.0, 17.5], [6.0, 25.8], [9.0, 31.9], [9.75, 33.0], [10.5, 22.2, "not fully relaxed"], [12.0, 21.5, "not fully relaxed"], [15.0, 19.0, "not fully relaxed"], [18.0, 20.5, "not fully relaxed"]], "RPBE": [[0.0, 5.8], [3.0, 15.4], [6.0, 23.0], [9.0, 28.4], [9.75, 29.2], [10.5, 19.8, "not fully relaxed"], [12.0, 19.5, "not fully relaxed"]]}, "strength_GPa": {"r²SCAN": 32.6, "PBEsol": 33.0, "RPBE": 29.2}, "r²SCAN_at_the_highest_stress": {"mean_sideways_stress_GPa": 19.1, "shear_stress_on_the_plane_GPa": 0.0}, "r²SCAN_structures": {"most_stretched_bond": {"atoms": "Ni–W", "length_A": {"at_0_percent": 2.8, "at_the_highest_stress": 3.67}, "its_nearer_atom_from_a_boundary_A": 0.7}, "roomiest_hole": {"at_0_percent": {"radius_to_the_nearest_nucleus_A": 2.0, "that_atom's_first_distance_from_a_boundary_A": 1}, "at_the_highest_stress": {"radius_to_the_nearest_nucleus_A": 2.3, "that_atom's_first_distance_from_a_boundary_A": 1}, "at_12_percent_not_fully_relaxed": {"radius_to_the_nearest_nucleus_A": 2.7, "that_atom's_first_distance_from_a_boundary_A": 1}}, "largest_sideways_slip_between_neighbours_A": {"at_the_highest_stress": 0.9, "at_12_percent_not_fully_relaxed": 1.5}}}, "result": {"strength_GPa": {"r²SCAN": 32.6, "PBEsol": 33.0, "RPBE": 29.2}, "change_from_the_clean_boundary_percent": {"r²SCAN": -1.2, "PBEsol": -0.1, "RPBE": 1.1}, "agreement": "The methods span 12% of the highest strength. In r²SCAN, PBEsol and RPBE it's within 10% of the clean boundary, which is too close to tell."}, "structure": {"about": "The bicrystal at its highest stress, relaxed in r²SCAN, in Cartesian Å. Its boundaries began near 0.5 and 0.0 of its height.", "cell": [[5.496, 0.0, 0.0], [1.832, 6.855, 0.0], [0.0, 0.0, 28.564]], "atoms": ["W 2.44 3.47 1.39", "W 7.07 5.89 2.36", "W 1.60 1.53 3.31", "W 6.18 3.97 4.18", "W 5.28 6.43 5.12", "W 2.55 2.04 6.05", "W 1.64 4.49 6.95", "W 1.65 0.10 7.88", "W 6.25 2.55 8.81", "W 5.35 5.00 9.71", "W 2.59 0.62 10.65", "W 1.74 3.05 11.59", "W 6.21 5.55 12.45", "W 0.84 1.26 13.66", "W 4.89 3.40 15.67", "W 0.26 0.98 16.64", "W 5.73 5.34 17.59", "W 1.15 2.90 18.46", "W 2.05 0.43 19.40", "W 4.78 4.83 20.33", "W 5.69 2.38 21.23", "W 5.68 6.77 22.16", "W 1.08 4.32 23.09", "W 1.98 1.87 23.99", "W 4.74 6.25 24.93", "W 5.59 3.82 25.87", "W 1.12 1.32 26.74", "W 6.49 5.61 27.95", "W 3.32 0.90 0.64", "W 5.15 3.48 1.35", "W 4.32 5.90 2.36", "W 4.36 1.53 3.27", "W 3.44 3.97 4.18", "W 2.54 6.43 5.12", "W 5.29 2.03 6.04", "W 4.40 4.49 6.96", "W 4.40 0.09 7.89", "W 3.50 2.55 8.81", "W 2.60 5.00 9.71", "W 5.34 0.61 10.67", "W 4.49 3.03 11.60", "W 3.48 5.52 12.34", "W 3.56 1.19 13.55", "W 4.01 5.97 14.92", "W 2.19 3.39 15.63", "W 3.01 0.97 16.64", "W 2.97 5.34 17.55", "W 3.89 2.90 18.46", "W 4.79 0.44 19.40", "W 2.04 4.84 20.32", "W 2.94 2.38 21.24", "W 2.93 6.78 22.17", "W 3.83 4.32 23.09", "W 4.73 1.87 23.99", "W 2.00 6.26 24.95", "W 2.84 3.84 25.88", "W 3.85 1.35 26.62", "W 3.77 5.68 27.84", "Ni 6.68 5.82 15.18", "Ni 0.65 1.05 0.90"]}, "run_times": ["r²SCAN stresses of the perfect crystal, for its lattice, in VASP (1 atoms): 92 s on 16 vCPUs (Intel Xeon).", "PBEsol stresses of the perfect crystal, for its lattice, in VASP (1 atoms): 43 s on 16 vCPUs (AMD EPYC).", "RPBE stresses of the perfect crystal, for its lattice, in VASP (1 atoms): 62 s on 16 vCPUs (AMD EPYC).", "r²SCAN relaxation in VASP, 16 runs (60 atoms): 1,198 to 9,586 s each on 32 vCPUs (AMD EPYC, Intel Xeon).", "r²SCAN single point from other starting moments in VASP, 2 runs (60 atoms): 1,811 to 2,154 s each on 32 vCPUs (AMD EPYC).", "PBEsol relaxation in VASP, 18 runs (60 atoms): 734 to 3,642 s each on 32 vCPUs (AMD EPYC, Intel Xeon).", "RPBE relaxation in VASP, 16 runs (60 atoms): 968 to 3,283 s each on 32 vCPUs (AMD EPYC, Intel Xeon)."]}